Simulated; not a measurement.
{"formula": "Sr4Cu3Al", "space_group": "Pmm2", "property": "plasma frequency and Fermi velocity", "method": {"name": "r²SCAN", "program": "The DFT code and BoltzTraP2 26.3.1", "known_error": "In our tests on 28 metals, its plasma frequencies missed the measured ones by 13% in the median and were mostly too high, most of all in the magnets Fe and FeSn, at 1.7 and 2.6 times the measured."}, "notes": ["BoltzTraP2 interpolated the bands from 1045 irreducible k-points. The sums over the Fermi surface are at 300 K, without spin–orbit coupling. The plasma frequency is Drude's, unscreened. All electrons are taken to have one mean free path λ, which isn't calculated. Correlations that make electrons heavier are left out."], "structure": {"cell": {"a": 4.451, "b": 4.643, "c": 11.466}, "sites": [["Sr", "1a", 0, 0, 0], ["Sr", "1b", 0, 0.5, 0.4952], ["Sr", "1c", 0.5, 0, 0.7046], ["Sr", "1d", 0.5, 0.5, 0.22], ["Cu", "1a", 0, 0, 0.3107], ["Cu", "1b", 0, 0.5, 0.8062], ["Cu", "1c", 0.5, 0, 0.4058], ["Al", "1d", 0.5, 0.5, 0.9048]], "relaxed_in": "r²SCAN", "starting_structure": "a guess, made by putting other elements into a known structure and scaling its cell"}, "values": {"plasma_frequency_eV": 3.51, "rms_fermi_velocity_1e5_m_per_s": 4.32, "resistivity_times_mean_free_path_1e-16_ohm_m2": 19.1, "lowest_plasma_frequency_eV": 2.02, "highest_plasma_frequency_eV": 4.41, "resistivity_times_mean_free_path_along_best_axis_1e-16_ohm_m2": 12.7, "resistivity_times_mean_free_path_along_worst_axis_1e-16_ohm_m2": 50.8}, "ground_state": {"method": "r²SCAN", "program": "dft", "energy_above_hull_meV_per_atom": 88, "magnetic_order": "none"}, "notes_on_the_results": {"notes": ["The plasma frequency is 4.41 eV along a, 3.66 along b and 2.02 along c, with a root mean square of 3.51. On their own k-mesh, these sums have 0.75 states per eV and atom at the Fermi level.", "The resistivity times λ is 12.7 × 10⁻¹⁶ Ω m² along a, 17.1 along b and 50.8 along c, with a harmonic mean of 19.1."]}, "run_times": {"this_property": ["r²SCAN single point with band energies (8 atoms, 196 k-points, bands at 64 k-points): 82 s on 4 vCPUs (AMD EPYC).", "r²SCAN single point with band energies, 6 runs (8 atoms, 196 k-points): from 7 s (bands at 168 k-points) to 37 s (bands at 392 k-points) on 16 vCPUs, summing to 2.1 min.", "BoltzTraP2, band interpolation and Boltzmann transport, 4 runs (8 atoms, 7 bands): from 3 s (64 irreducible k-points) to 9 s (1,045 irreducible k-points) on 4 vCPUs (Intel Xeon), summing to 19 s.", "Together these used 41 vCPU-minutes."]}}